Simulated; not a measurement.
{"property": "how strain changes a point defect's energies", "host": "wurtzite AlN", "formula": "AlN", "defect": "an interstitial H paired with an interstitial H", "symbol": "H_i–H_i", "method": "Plane-wave PAW DFT, in a supercell of 160 sites with one k-point away from Γ, Gaussian smearing of 0.01 eV and no symmetry, at 0 K and without vibrations, dispersion or spin–orbit coupling. Each charge starts from its own lowest site, structure and spin, which a search of many sites, rebonded shapes and random moves had found in r²SCAN and HSE06, without strain and with an older build. HSE06 relaxed the atoms to 0.005 eV/Å without strain, and to 0.01 at each strain of the series. DD-r²SCAN and r²SCAN each moved the atoms again, without strain. Each method has its own lattice and elastic constants, and its cutoff's middle is 510 eV in HSE06, 570 eV in DD-r²SCAN and 570 eV in r²SCAN. DD-r²SCAN is a dielectric-dependent global hybrid on r²SCAN, whose 23.6% of exact exchange is the inverse of r²SCAN's optical permittivity. G₀W₀ gives only the slope of the host's gap, on r²SCAN's orbitals and lattice and among 6×6×2 k-points, and warned that its gap or screening isn't converged. Each relaxed cell was searched for lower electronic states. A strained one starts from the unstrained structure and magnetic order, so another form may come lower under strain. Dipoles come from the stress less the perfect supercell's, averaged over the defect's own symmetry. Charged formation energies have Kumagai and Oba's correction, with r²SCAN's static permittivity and its slope in the strain. Their dipoles take the band edge's own slope, in place of the program's estimated offset.", "known_error": "Against measurements, and as a share of their mean size, HSE06 missed the volumes of 12 dopants in Si, Ge, GaAs and diamond by 20% on average, the pressure shifts of 16 levels in Si, Ge, GaAs and InP by 19%, and the traceless dipoles of 6 defects in Si and diamond by 26%, with every clear sign right. Most of those levels' shifts are largely the band's own. No other host was checked, and so no oxide or nitride.", "definitions": "Strain and stress are positive in tension. The conventional cell's a lies along x and its b in the plane of x and y, and tensors are listed as xx, yy, zz, yz, xz and xy. The elastic dipole is minus the formation energy's slope in the strain, with the atoms' chemical potentials fixed. The relaxation volume is that energy's slope in the pressure, where 1 Å³ is 6.24 meV/GPa. It's the crystal's change of volume at a fixed number of sites. An atom's listed neighbours are only its nearest, and may leave out bonds that are over about a tenth longer. A charged defect's values depend on where its electrons go, and have the Fermi level tied to the valence band's top unless they name the conduction band. Where a strain splits either edge, dipoles and slopes take its mean, while the series takes the highest valence state and the lowest conduction one. Under biaxial strain the crystal is a film on the named plane with a free face, and under uniaxial stress a bar along the named direction with free sides, both by linear elasticity. Slopes are for the printed orientation under each equivalent plane or direction. The series takes at each sign the one that lowers the energy most, as if the defect could turn. Each charge is oriented and turned by itself, so the difference of two charges' printed slopes needn't be a level's. The values hold only for the printed form and its copies under the host's symmetry. Any form on an unlike site or along an unlike bond (basal instead of along c, or the reverse) wasn't strained, though it can lie close in energy and have slopes of the other sign.", "notes": ["At the charge +2: In the search this pair lay above its separated parts at every Fermi level, so it isn't bound, and would last only while they can't move.", "At the charge -2: In the search this pair lay above its separated parts at every Fermi level, so it isn't bound, and would last only while they can't move."], "host_crystal": {"space_group": "P6_3mc", "a_b_c_Å": {"HSE06": [3.105, 3.105, 4.968], "DD-r²SCAN": [3.094, 3.094, 4.951], "r²SCAN": [3.107, 3.107, 4.979]}, "volume_per_atom_Å3": {"HSE06": 10.37, "DD-r²SCAN": 10.26, "r²SCAN": 10.41}, "bulk_modulus_GPa": {"HSE06": 212, "DD-r²SCAN": 220, "r²SCAN": 210}, "elastic_constants_in_HSE06_GPa": {"C11": 406, "C12": 140, "C13": 110, "C33": 381, "C44": 123, "C66": 133}, "band_gap_eV": {"HSE06": 5.62, "DD-r²SCAN": 6.79, "r²SCAN": 4.91}, "gap_under_pressure_meV_per_GPa": {"HSE06": 43.7, "DD-r²SCAN": 43.8, "r²SCAN": 42.1, "G₀W₀": 47.5}, "dipole_to_add_per_unit_charge_for_the_conduction_band_in_HSE06_eV": [12.2, 12.2, 4.4, 0.0, 0.0, 0.0]}, "states": [{"charge": 2, "net_spin_μB": 0, "structure_in_HSE06": {"point_group_within_0.1_Å": "m", "in_words": "One H lies between the sites, with 1 N at 1.01 Å. One H lies between the sites, with 1 N at 1.02 Å. One Al lies between the sites, with 3 N at 1.84 to 1.86 Å, 1 H at 2.04 Å, 1 N at 2.04 Å and 2 Al at 2.57 Å. A site of Al, which in the perfect crystal has 4 neighbours at a mean 1.89 Å, is empty, with 4 N at 1.91 to 2.09 Å from its middle. The host's other largest moves are Al by 0.81 Å.", "nearest_atoms_Å": ["Al 0.01 -0.53 -0.64", "H 0.00 -0.74 1.40", "H -0.01 1.88 -1.06", "N 0.00 -0.60 2.40", "N 0.00 1.29 -0.23", "N -1.55 -1.48 -0.38", "N 1.56 -1.48 -0.38", "Al 0.01 1.21 -2.99", "N 0.01 -0.63 -2.68", "Al -1.67 -1.57 -2.28", "Al 1.68 -1.58 -2.29"]}, "Bader_charges_and_volumes_in_HSE06": "H +0.27 e and 2.9 Å³; H +0.29 e and 2.5 Å³; Al +2.48 e and 3.7 Å³; the perfect host's Al +2.48 e and 3.7 Å³; the perfect host's N -2.48 e and 17.0 Å³", "elastic_dipole_eV": {"HSE06": [6.8, 4.1, 22.9, 2.4, 0.0, 0.0], "DD-r²SCAN": [6.9, 4.1, 23.2, 2.5, 0.0, 0.0], "r²SCAN": [7.2, 4.4, 23.3, 2.4, 0.0, 0.0]}, "relaxation_volume_Å3": {"HSE06": 9.1, "DD-r²SCAN": 8.9, "r²SCAN": 9.5}, "relaxation_volume_with_the_Fermi_level_at_the_conduction_band_Å3": {"HSE06": 23.1, "DD-r²SCAN": 22.9, "r²SCAN": 23.0}, "slopes_of_the_formation_energy": {"meV_per_%_of_biaxial_strain": {"(0 0 1)": {"HSE06": 23, "DD-r²SCAN": 21, "r²SCAN": 13}}, "meV_per_%_of_strain_under_uniaxial_stress": {"[1 0 0]": {"HSE06": -10, "DD-r²SCAN": -11, "r²SCAN": -13}, "[1 1 0], [0 1 0]": {"HSE06": 17, "DD-r²SCAN": 17, "r²SCAN": 13}}}}, {"charge": 0, "net_spin_μB": 0, "structure_in_HSE06": {"point_group_within_0.1_Å": "3m", "in_words": "One H lies between the sites, with 1 H at 0.74 Å, 3 N at 2.01 Å, 3 Al at 2.11 Å and 3 Al at 2.32 Å. One H lies between the sites, with 1 H at 0.74 Å, 3 Al at 1.85 Å and 3 N at 2.05 to 2.06 Å.", "nearest_atoms_Å": ["H 0.00 0.00 -0.37", "H 0.00 0.00 0.37", "Al 1.57 -0.91 -0.70", "Al 0.00 1.82 -0.70", "Al -1.57 -0.91 -0.70", "N 1.57 -0.91 1.23", "N -1.57 -0.91 1.23", "N 0.00 1.81 1.23", "N -1.58 0.91 -1.30", "N 1.58 0.92 -1.30", "N 0.00 -1.83 -1.30", "Al 0.00 -1.81 1.82", "Al 1.57 0.91 1.82", "Al -1.57 0.91 1.82"]}, "Bader_charges_and_volumes_in_HSE06": "H +0.08 e and 2.4 Å³; H -0.26 e and 3.1 Å³", "elastic_dipole_eV": {"HSE06": [5.9, 5.9, 6.3, 0.0, 0.0, 0.0], "DD-r²SCAN": [6.0, 6.0, 6.6, 0.0, 0.0, 0.0], "r²SCAN": [5.9, 5.9, 6.4, 0.0, 0.0, 0.0]}, "relaxation_volume_Å3": {"HSE06": 4.6, "DD-r²SCAN": 4.6, "r²SCAN": 4.7}, "slopes_of_the_formation_energy": {"meV_per_%_of_biaxial_strain": {"(0 0 1)": {"HSE06": -82, "DD-r²SCAN": -84, "r²SCAN": -83}}, "meV_per_%_of_strain_under_uniaxial_stress": {"[1 0 0], [1 1 0], [0 1 0]": {"HSE06": -29, "DD-r²SCAN": -30, "r²SCAN": -30}}}}, {"charge": -2, "net_spin_μB": 0, "structure_in_HSE06": {"point_group_within_0.1_Å": "3m", "in_words": "One H lies between the sites, with 3 Al at 1.79 to 1.80 Å. One H lies between the sites, with 3 Al at 1.74 Å.", "nearest_atoms_Å": ["H 0.00 0.00 -1.20", "H 0.00 0.00 1.20", "Al 1.42 -0.82 0.64", "Al -1.42 -0.82 0.64", "Al 0.00 1.64 0.64", "Al 0.00 -1.67 -1.85", "Al -1.45 0.84 -1.85", "Al 1.45 0.84 -1.85"]}, "Bader_charges_and_volumes_in_HSE06": "H -0.85 e and 5.7 Å³; H -0.86 e and 5.4 Å³", "elastic_dipole_eV": {"HSE06": [15.4, 15.4, 3.5, 0.0, 0.0, 0.0], "DD-r²SCAN": [15.7, 15.7, 4.1, 0.0, 0.0, 0.0], "r²SCAN": [14.9, 14.9, 3.5, 0.0, 0.0, 0.0]}, "relaxation_volume_Å3": {"HSE06": 8.2, "DD-r²SCAN": 8.2, "r²SCAN": 8.1}, "relaxation_volume_with_the_Fermi_level_at_the_conduction_band_Å3": {"HSE06": -5.8, "DD-r²SCAN": -5.8, "r²SCAN": -5.4}, "slopes_of_the_formation_energy": {"meV_per_%_of_biaxial_strain": {"(0 0 1)": {"HSE06": -287, "DD-r²SCAN": -290, "r²SCAN": -278}}, "meV_per_%_of_strain_under_uniaxial_stress": {"[1 0 0], [1 1 0], [0 1 0]": {"HSE06": -102, "DD-r²SCAN": -103, "r²SCAN": -99}}}}], "levels": [{"transition": "(+2/0)", "above_the_valence_band_eV": {"HSE06": 2.3, "DD-r²SCAN": 2.77, "r²SCAN": 1.68}, "growth_of_its_distance_from_the_valence_band_meV_per_GPa": {"HSE06": -14, "DD-r²SCAN": -13, "r²SCAN": -15}, "growth_of_its_distance_from_the_conduction_band_meV_per_GPa": {"HSE06": 58, "DD-r²SCAN": 57, "r²SCAN": 57}}, {"transition": "(0/-2)", "above_the_valence_band_eV": {"HSE06": 4.21, "DD-r²SCAN": 4.73, "r²SCAN": 3.61}, "growth_of_its_distance_from_the_valence_band_meV_per_GPa": {"HSE06": 11, "DD-r²SCAN": 11, "r²SCAN": 11}, "growth_of_its_distance_from_the_conduction_band_meV_per_GPa": {"HSE06": 32, "DD-r²SCAN": 32, "r²SCAN": 31}}], "agreement_of_the_methods": "Each of the defect's volumes and slopes has 3 methods. Of the 16 that aren't close to zero, they agree on every sign, and their range is a median 4% of the largest size. They agree on the order of the charges' volumes.", "series_in_HSE06": {"hydrostatic_pressure": {"volume_change_%": [-1.5, 0.0, 1.5], "pressure_GPa": [3.27, 0.0, -3.08], "band_gap_eV": [5.761, 5.623, 5.485], "charge_+2": {"change_in_formation_energy_meV": [180, 0, -180], "the_same_at_the_conduction_band_meV": [457, 0, -455], "mean_distance_from_H_to_its_1_nearest_N_Å": [1.014, 1.014, 1.015]}, "charge_0": {"change_in_formation_energy_meV": [92, 0, -89], "mean_distance_from_H_to_its_1_nearest_H_Å": [0.736, 0.737, 0.738]}, "charge_-2": {"change_in_formation_energy_meV": [162, 0, -163], "mean_distance_from_H_to_its_3_nearest_Al_Å": [1.76, 1.765, 1.771]}, "(+2/0)_above_the_valence_band_eV": [2.253, 2.298, 2.343], "(0/-2)_above_the_valence_band_eV": [4.241]}, "biaxial_strain_on_(0 0 1)": {"strain_%": [-2.0, -1.0, 0.0, 1.0, 2.0], "stress_GPa": [-10.51, -5.05, 0.0, 4.65, 8.92], "volume_change_per_unit_strain": 1.42, "band_gap_eV": [6.014, 5.84, 5.623, 5.405, 5.189], "rise_of_the_valence_top_beyond_its_mean_slope_meV": [28, -2, 0, -4, -15], "charge_+2": {"change_in_formation_energy_meV": [19, -25, 0, 16, 22], "the_same_at_the_conduction_band_meV": [802, 410, 0, -419, -845], "mean_distance_from_H_to_its_1_nearest_N_Å": [1.014, 1.014, 1.014, 1.015, 1.015]}, "charge_0": {"change_in_formation_energy_meV": [163, 82, 0, -82, -163], "mean_distance_from_H_to_its_1_nearest_H_Å": [0.738, 0.737, 0.737, 0.737, 0.737]}, "charge_-2": {"change_in_formation_energy_meV": [499, 288, 0, -285, -563], "mean_distance_from_H_to_its_3_nearest_Al_Å": [1.736, 1.751, 1.765, 1.78, 1.794]}, "(+2/0)_above_the_valence_band_eV": [2.37, 2.351, 2.298, 2.249, 2.205]}, "uniaxial_stress_along_[1 0 0]_unless_another_is_named": {"strain_%": [-1.0, 0.0, 1.0], "stress_GPa": [-3.53, 0.0, 3.35], "volume_change_per_unit_strain": 0.51, "band_gap_eV": [5.698, 5.623, 5.544], "charge_+2": {"direction": ["[1 1 0]", null, "[1 0 0]"], "change_in_formation_energy_meV": [-18, 0, -12], "the_same_at_the_conduction_band_meV": [132, 0, -170], "mean_distance_from_H_to_its_1_nearest_N_Å": [1.014, 1.014, 1.014]}, "charge_0": {"change_in_formation_energy_meV": [28, 0, -30], "mean_distance_from_H_to_its_1_nearest_H_Å": [0.737, 0.737, 0.737]}, "charge_-2": {"change_in_formation_energy_meV": [104, 0, -103], "mean_distance_from_H_to_its_3_nearest_Al_Å": [1.76, 1.765, 1.771]}, "(+2/0)_above_the_valence_band_eV": [2.321, 2.298, 2.289]}}, "run_times": ["HSE06 relaxation and search for lower states of the perfect supercell, in the DFT code (160 atoms): 27 s on one H200.", "HSE06 relaxation and search for lower states, in the DFT code, 2 runs (162 atoms): 28 to 29 s each on one H200.", "HSE06 relaxations and searches for lower states under strain of the perfect supercell, in the DFT code, 4 runs (160 atoms): 36 to 61 s each on one H200.", "HSE06 relaxations and searches for lower states under strain, in the DFT code (162 atoms): 139 s on one H100.", "HSE06 relaxation and search for lower states, in the DFT code (162 atoms): 28 s on one H100.", "HSE06 relaxations and searches for lower states under strain, in the DFT code, 2 runs (162 atoms): 132 to 136 s each on one H200.", "DD-r²SCAN relaxation and search for lower states of the perfect supercell, in the DFT code (160 atoms): 27 s on one H200.", "DD-r²SCAN relaxation and search for lower states, in the DFT code, 2 runs (162 atoms): 37 to 42 s each on one H200.", "DD-r²SCAN relaxation and search for lower states, in the DFT code (162 atoms): 39 s on one H100.", "r²SCAN relaxation and search for lower states of the perfect supercell, in the DFT code (160 atoms): 79 s on 8 vCPUs (AMD EPYC).", "r²SCAN relaxation and search for lower states, in the DFT code, 3 runs (162 atoms): 64 to 87 s each on 8 vCPUs (AMD EPYC)."]}